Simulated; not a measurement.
{"formula": "AcSAt", "space_group": "R-3m", "property": "band gap", "method": {"name": "HSE06, without phonons or spin–orbit coupling, but for the values that name the coupling", "program": "dft", "known_error": "We have no test against measurement on compounds of Po or At, and in our tests on 56 of Tl, Pb or Bi, HSE06 without spin–orbit coupling missed the measured gap by 0.5 eV on average, and was usually too wide."}, "notes": ["HSE06's band edges were sought on its k-mesh, at points where the ground state's bands lie at or near their edges, and where its own levels pointed to a narrower gap. So a place that symmetry doesn't fix is usually taken from those bands, and is only rough.", "The change that spin–orbit coupling makes to the gap is from HSE06 made self-consistent with it.", "In our tests on 16 gaps under 4 eV, HSE06 with the coupling was 0.2 eV narrower than measured on average, and it can be 1 eV narrower in an ionic crystal.", "Coordinates of k are in the reciprocal axes of the conventional cell.", "The remaining notes are on the crystal's structure and ground state.", "Nearly all the compounds of At from which the hull is built are copies of like elements' compounds, so a missing competing phase is likelier than usual.", "Spin–orbit coupling, left out unless a result names it, is strong in At. In our r²SCAN tests it raised four astatides' formation energies by 0.2 eV per At atom, lowered KAtF₄'s by as much, and narrowed the astatides' gaps by up to 0.9 eV."], "caution": "The crystal's structure or ground state is in some doubt; see the notes after the results.", "values": {"band_gap_eV": 3.61, "gap_type": "indirect", "valence_top_at": "Γ", "conduction_bottom_at": "near k = (0.33, 0.33, 0)", "least_direct_gap_eV": 3.96, "least_direct_gap_at": "Γ", "band_gap_with_spin_orbit_eV": 3.1, "least_direct_gap_with_spin_orbit_eV": 3.42}, "structure": {"cell": {"a": 4.896, "c": 34.127}, "sites": [["Ac", "6c", 0, 0, 0.1116], ["S", "6c", 0, 0, 0.1988], ["At", "6c", 0, 0, 0.3815]], "relaxed_in": "r²SCAN+rVV10", "starting_structure": "a guess, made by putting other elements into another crystal's structure, with its cell estimated from like compounds, by learned potentials and a fit to DFT's volumes"}, "ground_state": {"method": "r²SCAN+rVV10", "program": "dft", "energy_above_hull_meV_per_atom": 19, "band_gap_eV": 3.05, "band_gap_with_spin_orbit_eV": 2.6, "magnetic_order": "none"}, "notes_on_the_results": {"notes": ["The remaining notes are on the crystal's structure and ground state.", "The crystal lies 19 meV per atom above another structure of this formula, one built by analogy with a form of LaSI, in space group P4/nmm."]}, "run_times": {"this_property": ["HSE06 single point with band energies, 2 runs (6 atoms): 9 s (16 k-points, bands at 1 k-point) and 17 s (25 k-points, bands at 5 k-points) on 16 vCPUs (AMD EPYC).", "HSE06+SOC single point with band energies (6 atoms, 16 k-points, bands at 1 k-point): 95 s on 32 vCPUs (AMD EPYC).", "Together these used 58 vCPU-minutes."]}}